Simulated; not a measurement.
{"material": "amorphous Mg₅₁Si₄₉ oxide", "family": "silicate, aluminate and oxynitride glasses", "design": {"Al": 0, "Mg": 51, "Sr": 0, "La": 0, "Y": 0, "Sc": 0, "Ta": 0, "Ti": 0, "nitrogen": 0}, "nominal_atomic_percent": {"Mg": 20.48, "Si": 19.68, "O": 59.84}, "method": "One small cell of this glass, which a learned potential quenched from the melt. r²SCAN in the DFT code relaxed the atoms without spin, in a cell whose volume the potential had set, and HSE06 was run on the result. A gap lies between a cell's highest filled and lowest empty levels at Γ, so tail and defect states count. The formation energy is from the elements' crystals and O₂ and N₂ molecules, with no correction. The quench is many orders of magnitude faster than any real melt's, and the glass has no hydrogen or pores, so a deposited film may be denser or lighter. This composition may crystallise or unmix when it is really melted.", "check_against_measurements": "None of these values has been checked against measurements.", "atoms_in_the_cell": {"Mg": 17, "O": 49, "Si": 16}, "shows_crystalline_order": false, "formation_energy_ev_per_atom": -2.916, "r2scan_gap_ev": 4.054, "hse06_gap_ev": 5.132, "relaxation": {"converged": true, "steps": 5, "energy_change_ev": -0.075, "largest_force_left_ev_per_angstrom": 0.018}, "structure_from_the_learned_potential": {"cubic_cell_side_angstrom": 10.14, "positions_angstrom": {"Mg": [[9.243, 10.085, 5.773], [7.18, 8.947, 8.429], [5.595, 9.277, 3.508], [8.193, 7.59, 5.663], [6.857, 0.856, 0.977], [3.359, 5.475, 5.096], [6.696, 2.007, 7.818], [2.783, 4.195, 9.035], [0.774, 4.714, 1.737], [7.962, 4.402, 6.199], [8.13, 3.659, 0.936], [1.121, 6.596, 4.111], [6.882, 5.811, 8.717], [9.056, 2.887, 3.997], [4.396, 1.22, 8.955], [5.901, 3.596, 3.536], [4.059, 1.544, 5.274]], "O": [[6.46, 8.387, 5.045], [9.686, 3.417, 5.816], [8.582, 5.187, 7.922], [9.665, 4.622, 0.154], [3.737, 4.643, 7.426], [7.169, 2.957, 4.977], [7.811, 4.23, 2.823], [0.233, 2.948, 2.483], [3.756, 9.464, 3.017], [2.045, 2.575, 6.416], [6.623, 9.252, 1.828], [0.429, 9.316, 9.33], [6.293, 0.612, 9.192], [6.534, 4.314, 10.068], [2.724, 9.491, 0.549], [4.732, 2.064, 7.152], [2.714, 0.119, 5.938], [7.335, 7.606, 9.949], [2.577, 7.546, 5.003], [0.923, 4.251, 8.049], [2.387, 5.08, 0.586], [8.627, 1.713, 0.999], [8.461, 0.94, 4.211], [1.07, 1.467, 0.388], [4.477, 3.563, 5.089], [1.414, 8.166, 2.506], [0.282, 0.716, 6.993], [9.696, 8.511, 4.37], [4.335, 8.425, 6.737], [7.429, 0.735, 6.548], [9.868, 5.894, 2.908], [9.1, 8.484, 7.238], [8.142, 5.853, 4.867], [7.345, 6.752, 2.408], [4.17, 2.961, 9.891], [2.531, 5.445, 3.148], [6.596, 7.311, 7.358], [9.097, 8.493, 1.657], [6.35, 4.003, 7.29], [1.71, 8.319, 7.337], [3.68, 7.227, 1.527], [5.121, 6.132, 5.41], [0.323, 6.743, 8.843], [0.312, 0.345, 2.595], [4.7, 4.696, 1.842], [2.471, 0.773, 8.495], [5.68, 0.917, 4.402], [5.948, 2.484, 1.721], [1.471, 5.128, 5.554]], "Si": [[1.62, 0.134, 9.806], [7.563, 8.003, 1.365], [10.126, 1.6, 1.614], [2.925, 8.628, 1.967], [8.305, 5.734, 3.254], [9.904, 5.214, 8.816], [1.784, 1.056, 6.974], [0.3, 8.201, 8.137], [5.558, 7.495, 6.092], [4.834, 3.712, 6.729], [0.966, 3.876, 6.387], [2.815, 8.565, 6.18], [5.301, 3.603, 0.724], [10.113, 8.921, 2.835], [7.114, 1.319, 5.044], [3.338, 5.653, 1.773]]}}, "structure_relaxed_by_dft": {"cubic_cell_side_angstrom": 10.14, "positions_angstrom": {"Mg": [[9.247, 10.077, 5.765], [7.16, 8.926, 8.428], [5.631, 9.257, 3.512], [8.227, 7.565, 5.659], [6.828, 0.845, 0.984], [3.361, 5.438, 5.131], [6.688, 1.947, 7.807], [2.799, 4.253, 9.015], [0.788, 4.712, 1.737], [7.946, 4.394, 6.218], [8.127, 3.671, 0.948], [1.141, 6.582, 4.103], [6.895, 5.845, 8.762], [9.064, 2.9, 4.011], [4.373, 1.236, 8.957], [5.915, 3.579, 3.533], [4.079, 1.499, 5.258]], "O": [[6.506, 8.375, 5.056], [9.666, 3.414, 5.845], [8.576, 5.223, 7.921], [9.656, 4.641, 0.158], [3.745, 4.619, 7.385], [7.167, 2.959, 4.976], [7.816, 4.224, 2.826], [0.22, 2.946, 2.472], [3.79, 9.475, 3.007], [2.022, 2.574, 6.419], [6.633, 9.238, 1.825], [0.413, 9.308, 9.349], [6.264, 0.594, 9.203], [6.539, 4.335, 10.08], [2.71, 9.538, 0.566], [4.724, 2.015, 7.138], [2.677, 0.134, 5.915], [7.364, 7.605, 9.957], [2.558, 7.551, 5.008], [0.917, 4.26, 8.063], [2.394, 5.108, 0.578], [8.6, 1.708, 1.011], [8.476, 0.957, 4.211], [1.025, 1.486, 0.367], [4.483, 3.53, 5.079], [1.435, 8.174, 2.522], [0.252, 0.726, 7.01], [9.706, 8.513, 4.37], [4.347, 8.479, 6.678], [7.436, 0.72, 6.525], [9.874, 5.869, 2.923], [9.106, 8.458, 7.247], [8.135, 5.834, 4.871], [7.353, 6.751, 2.417], [4.18, 3.0, 9.86], [2.535, 5.428, 3.14], [6.557, 7.299, 7.378], [9.114, 8.477, 1.661], [6.342, 3.934, 7.299], [1.717, 8.354, 7.346], [3.69, 7.247, 1.541], [5.095, 6.167, 5.398], [0.348, 6.743, 8.843], [0.323, 0.341, 2.576], [4.706, 4.724, 1.819], [2.451, 0.783, 8.493], [5.709, 0.904, 4.384], [5.932, 2.492, 1.709], [1.469, 5.125, 5.568]], "Si": [[1.597, 0.153, 9.806], [7.58, 7.995, 1.378], [10.102, 1.601, 1.615], [2.936, 8.648, 1.975], [8.305, 5.723, 3.26], [9.898, 5.227, 8.817], [1.758, 1.058, 6.965], [0.312, 8.202, 8.145], [5.567, 7.508, 6.083], [4.833, 3.657, 6.722], [0.954, 3.882, 6.404], [2.809, 8.575, 6.166], [5.301, 3.618, 0.717], [10.126, 8.918, 2.834], [7.132, 1.326, 5.031], [3.341, 5.67, 1.772]]}}, "run_times": ["a learned potential's quench at 7 K/ps in LAMMPS, 4 melts to a run, 4 runs (401 atoms): 2,992 to 4,468 s each on 4 vCPUs (AMD EPYC, Intel Xeon).", "a learned potential's quench of 6 small cells in LAMMPS (80 atoms): 275 s on 4 vCPUs (AMD EPYC).", "r²SCAN relaxation, 6 runs (80 to 82 atoms): 17 to 78 s each on 16 vCPUs (Intel Xeon).", "r²SCAN single point, 6 runs (80 to 82 atoms): 5 to 18 s each on 16 vCPUs (AMD EPYC, Intel Xeon).", "HSE06 single point, 6 runs (80 to 82 atoms): 11 to 37 s each on 16 vCPUs (AMD EPYC, Intel Xeon)."]}